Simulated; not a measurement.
{"material": "I4₁/amd TiO₂(112) on C2/m As₂Te₃(001)", "family": "junctions of semiconductors and insulators", "design": {"substrate": "As2Te3", "film": "TiO2 I4_1/amd", "fit": 1}, "method": "One abrupt interface between two stoichiometric slabs in vacuum, at 0 K, with the film strained to the substrate. Indices are on the axes of each space group's standard setting. Each crystal was relaxed beforehand in r²SCAN+rVV10 in VASP. The learned potential PET-MAD ranked its faces and endings, and with D3 chose the arrangement, and but for magnetic metals and some other magnets set the film's thinning and inner displacements and each slab's far face, which DFT holds as they are. r²SCAN+rVV10 in our DFT code (PAW, 480 eV, dipole correction) relaxed up to 6 Å on each side of the interface, and the same atoms of each slab alone, for up to three pairs of endings. The values are those of the pair with the highest work of separation less the cost of its two cuts, which is the potential's less what the bare slabs gain in DFT. Band edges are those of the unstrained bulk crystals in HSE06, plus any spin–orbit shift from r²SCAN in VASP, lined up by the atoms' potentials in each slab's middle, and followed to the interface along any field there.", "check_against_measurements": {"summary": "The valence offsets were compared with published measurements on 103 pairs, whatever face was measured, and the conduction offsets on 40, many of them derived from measured gaps. They were 0.91 and 0.93 eV off (root mean square). Half of the valence offsets were within 0.38 eV, but 19 missed by over 1 eV, and the worst by 3.9 eV. Sorted afterwards, those with a face that is said to be made neutral by a partly filled plane, or with a warning of a field, did no better than predicting no change, and those with a gap of over 6 eV were about 1.2 eV off. The work and the dipole are unchecked. About a fifth of the library was added after this comparison: most of its magnets, ordered alloys and semimetals, every crystal of over 24 atoms, and those with Pr, Nd or a noble gas.", "properties": {"valence offset": {"bar": "missed, with a mean error in a change of 0.92 eV, against a bar of 0.35 and 1.76 for predicting no change", "least_change_taken_as_resolved": "0.95 eV"}, "conduction offset": {"bar": "missed, with a mean error in a change of 0.70 eV, against a bar of 0.35 and 1.42 for predicting no change", "least_change_taken_as_resolved": "0.95 eV"}}}, "known_limit": "Our DFT code often warns that a k-mesh, which is shifted off Γ, lacks the crystal's symmetry. For 107 bulk crystals with that warning, the HSE06 gaps were within 0.1 eV of VASP's. Its effect on the slabs is untested.", "warnings": ["Spin–orbit coupling may close or invert As₂Te₃'s gap, which these edges don't allow for, so they may be out by a few tenths of an eV.", "Nothing tests how far the two crystals would react in time, or whether this interface could be grown. Other faces, endings or oxygen contents can give very different values."], "caution": "Some of these results are doubtful; see the notes after them.", "substrate": {"formula": "As2Te3", "space_group": "C2/m", "lattice_lengths_A": [14.653, 4.022, 10.022], "face": "(001)", "cells_in_the_ending": 1, "outer_planes_before_relaxing": "As, Te at 1.0 Å, Te at 1.5 Å, As at 3.0 Å", "on_the_relaxed_bare_face": "each element's outermost atom lies at a depth of 0.0 Å for As and 0.8 Å for Te", "hse06_gap_eV": 0.67, "r2scan_rvv10_gap_without_spin_orbit_coupling_eV": 0.57, "spin_orbit_coupling_included": true, "bare_ionisation_energy_eV": 4.89, "bare_electron_affinity_eV": 4.23}, "film": {"formula": "TiO2", "space_group": "I4_1/amd", "lattice_lengths_A": [3.785, 3.785, 9.516], "face": "(112)", "cells_in_the_ending": 1, "outer_planes_before_relaxing": "O₂, Ti₂ at 1.0 Å, O₂ at 1.9 Å, O₂ at 2.3 Å", "on_the_relaxed_bare_face": "each element's outermost atom lies at a depth of 0.0 Å for O and 1.0 Å for Ti", "note": "The lattice lengths are the unstrained crystal's, and the bare levels the strained film's.", "hse06_gap_eV": 3.59, "r2scan_rvv10_gap_without_spin_orbit_coupling_eV": 2.48, "spin_orbit_coupling_included": false, "bare_ionisation_energy_eV": 8.76, "bare_electron_affinity_eV": 5.17}, "fit": "3 cells of TiO₂(112) on 3 of As₂Te₃(001), with [1-31] along [1-10], in 88.4 Å² and 234 atoms; the film is strained by +2.4% and −1.5% in the plane and −0.3% along its normal", "values": {"valence_offset_eV": -3.32, "conduction_offset_eV": -0.39, "work_of_separation_J_per_m2": 0.24, "shortest_distance_across_A": 2.89, "interface_dipole_eV": 0.55, "alignment": "staggered (type II), with the lower conduction edge in TiO₂ and the higher valence edge in As₂Te₃"}, "standard_errors": {"valence_offset_eV": 0.2, "conduction_offset_eV": 0.2, "interface_dipole_eV": 0.2}, "definitions": {"valence_offset_eV": "The film's valence edge less the substrate's.", "conduction_offset_eV": "The film's conduction edge less the substrate's.", "work_of_separation_J_per_m2": "The energy to part the interface into two relaxed slabs, with the film still strained.", "shortest_distance_across_A": "The shortest distance between an atom of the substrate and one of the film.", "interface_dipole_eV": "How far joining raises the film's levels against the substrate's, from where a common vacuum level puts them.", "standard_errors": "Rough allowances for tied endings, a field in a slab, charge in r²SCAN's bands or a semimetal's gap on the k-mesh. They aren't statistical, and leave out the method's own error."}, "search": ["the learned potential PET-MAD, with D3's dispersion, relaxed 32 placings, and has a work of separation of 0.31 J/m² for this one", "As₂Te₃ ends, before relaxing and in one cell of its face, in As, Te at 1.0 Å, Te at 1.5 Å, As at 3.0 Å", "TiO₂ ends, before relaxing and in one cell of its face, in O₂, Ti₂ at 1.0 Å, O₂ at 1.9 Å, O₂ at 2.3 Å"], "other_endings": [], "bonding": "shortest distance across 2.89 Å (O–As, the film's atom first); contacts within 1.17 times their covalent radii and 0.7 Å of both atoms' shortest: Ti–As 1.1 per nm² at 3.22 Å", "structure": {"cell_A": [[2.011, 7.327, 0.0], [-12.065, 0.0, 0.0], [0.0, 0.0, 64.0]], "symbols": "As Te Te As Te Te As Te Te As As Te Te As Te Te As Te Te As As Te Te As Te Te As Te Te As As Te Te As Te Te As Te Te As As Te Te As Te Te As Te Te As As Te Te As Te Te As Te Te As As Te Te As Te Te As Te Te As As Te Te As Te Te As Te Te As As Te Te As Te Te As Te Te As O O Ti Ti O O O O Ti Ti O O O O Ti Ti O O O O Ti Ti O O O O Ti Ti O O O O Ti Ti O O O O Ti Ti O O O O Ti Ti O O O O Ti Ti O O O O Ti Ti O O O O Ti Ti O O O O Ti Ti O O O O Ti Ti O O O O Ti Ti O O O O Ti Ti O O O O Ti Ti O O O O Ti Ti O O O O Ti Ti O O O O Ti Ti O O O O Ti Ti O O O O Ti Ti O O O O Ti Ti O O O O Ti Ti O O O O Ti Ti O O", "substrate_atoms": 90, "positions_from_the_learned_potential_A": [[-6.02, 6.98, 7.64], [-8.04, 2.1, 8.49], [-8.03, 5.91, 9.08], [-6.04, 1.3, 10.46], [-6.03, 3.81, 11.56], [-8.04, 0.3, 12.21], [-8.04, 2.82, 13.31], [-8.04, 5.44, 14.77], [-6.03, 1.92, 15.24], [-6.03, 4.35, 16.27], [-8.04, 0.54, 17.52], [-8.04, 2.98, 18.55], [-8.04, 6.78, 19.02], [-6.03, 2.07, 20.48], [-6.03, 4.61, 21.56], [-8.04, 1.1, 22.21], [-8.04, 3.63, 23.3], [-8.04, 6.25, 24.76], [-6.03, 2.73, 25.23], [-6.03, 5.16, 26.26], [-8.04, 1.35, 27.51], [-8.04, 3.79, 28.54], [-6.03, 0.26, 29.01], [-6.03, 2.88, 30.47], [-6.09, 5.41, 31.55], [-8.04, 1.88, 32.21], [-8.02, 4.37, 33.35], [-8.08, 7.06, 34.81], [-6.0, 3.6, 35.31], [-6.0, 6.05, 36.2], [-2.0, 6.98, 7.64], [-4.02, 2.1, 8.49], [-4.01, 5.91, 9.08], [-2.01, 1.3, 10.46], [-2.01, 3.81, 11.56], [-4.02, 0.3, 12.21], [-4.02, 2.82, 13.31], [-4.02, 5.44, 14.77], [-2.01, 1.92, 15.24], [-2.01, 4.35, 16.27], [-4.02, 0.54, 17.52], [-4.02, 2.98, 18.55], [-4.02, 6.78, 19.02], [-2.01, 2.07, 20.48], [-2.01, 4.61, 21.56], [-4.02, 1.1, 22.21], [-4.02, 3.63, 23.3], [-4.02, 6.25, 24.76], [-2.01, 2.73, 25.23], [-2.01, 5.16, 26.26], [-4.02, 1.35, 27.51], [-4.02, 3.79, 28.54], [-2.01, 0.26, 29.01], [-2.01, 2.88, 30.47], [-2.03, 5.41, 31.53], [-4.02, 1.91, 32.21], [-4.02, 4.42, 33.34], [-4.01, 7.12, 34.74], [-2.05, 3.61, 35.22], [-1.93, 6.08, 36.08], [-10.04, 6.98, 7.64], [0.0, 2.1, 8.49], [0.01, 5.91, 9.08], [-10.06, 1.3, 10.46], [-10.05, 3.81, 11.56], [-0.0, 0.3, 12.21], [-0.0, 2.82, 13.31], [-0.0, 5.44, 14.77], [-10.05, 1.92, 15.24], [-10.05, 4.35, 16.27], [-0.0, 0.54, 17.52], [-0.0, 2.98, 18.55], [0.0, 6.78, 19.02], [-10.05, 2.07, 20.48], [-10.05, 4.61, 21.56], [-0.0, 1.1, 22.21], [-0.0, 3.63, 23.3], [-0.0, 6.25, 24.76], [-10.05, 2.73, 25.23], [-10.05, 5.16, 26.26], [-0.0, 1.35, 27.51], [-0.0, 3.79, 28.54], [-10.05, 0.26, 29.01], [-10.05, 2.88, 30.47], [-10.04, 5.39, 31.56], [0.0, 1.87, 32.16], [0.01, 4.39, 33.27], [0.03, 7.09, 34.56], [-10.12, 3.5, 35.24], [-10.15, 5.95, 36.09], [0.97, 5.56, 56.35], [-10.82, 2.56, 56.36], [-9.31, 1.94, 55.4], [0.68, 3.97, 55.37], [-0.56, 5.49, 54.43], [-9.91, 3.75, 54.41], [-7.93, 5.52, 54.08], [-7.86, 2.44, 54.1], [-8.9, 6.96, 53.11], [-8.54, 3.97, 53.08], [-9.52, 5.47, 52.17], [-6.94, 3.65, 52.14], [-9.62, 3.06, 51.73], [-0.14, 4.87, 51.75], [-10.52, 4.57, 50.81], [-10.3, 1.5, 50.78], [-11.2, 3.04, 49.85], [-8.64, 1.21, 49.83], [-6.64, 3.08, 49.41], [-9.2, 4.91, 49.44], [-7.53, 4.62, 48.48], [-9.99, 6.43, 48.46], [-8.2, 3.09, 47.53], [-8.33, 6.14, 47.5], [1.04, 5.57, 47.09], [-10.9, 2.51, 47.11], [-9.23, 2.22, 46.15], [0.37, 4.04, 46.13], [-9.91, 0.7, 45.2], [-10.03, 3.75, 45.17], [-8.03, 5.61, 44.76], [-7.91, 2.56, 44.78], [-8.93, 7.15, 43.83], [-8.7, 4.09, 43.81], [-9.61, 5.61, 42.86], [-7.01, 3.79, 42.84], [-9.69, 3.19, 42.42], [-0.22, 5.0, 42.44], [-10.68, 4.71, 41.52], [-10.33, 1.7, 41.51], [0.8, 3.13, 40.5], [-8.7, 1.31, 40.47], [-6.59, 3.14, 40.18], [-9.31, 4.91, 40.18], [-7.81, 4.69, 39.27], [-9.91, 6.73, 39.19], [-8.12, 3.1, 38.24], [-8.31, 6.14, 38.29], [-3.72, 3.12, 56.35], [-3.45, 0.12, 56.36], [0.08, 6.82, 55.4], [-4.01, 1.53, 55.37], [-5.26, 3.05, 54.43], [-2.54, 1.31, 54.41], [-0.56, 3.08, 54.08], [1.53, 7.32, 54.1], [-1.53, 4.51, 53.11], [-1.16, 1.53, 53.08], [-2.15, 3.02, 52.17], [-11.63, 1.21, 52.14], [-2.24, 0.61, 51.73], [-4.83, 2.43, 51.75], [-3.15, 2.13, 50.81], [-0.92, 6.39, 50.78], [-3.82, 0.6, 49.85], [0.74, 6.1, 49.83], [-11.33, 0.63, 49.41], [-1.82, 2.46, 49.44], [-0.16, 2.17, 48.48], [-2.62, 3.99, 48.46], [-0.83, 0.65, 47.53], [-0.96, 3.7, 47.5], [-3.65, 3.12, 47.09], [-3.52, 0.07, 47.11], [0.15, 7.11, 46.15], [-4.32, 1.6, 46.13], [-0.52, 5.58, 45.2], [-2.66, 1.31, 45.17], [-0.66, 3.17, 44.76], [-0.53, 0.12, 44.78], [-1.55, 4.71, 43.83], [-1.33, 1.64, 43.81], [-2.24, 3.15, 42.87], [0.36, 1.36, 42.85], [-2.32, 0.73, 42.42], [-4.91, 2.54, 42.47], [-3.31, 2.23, 41.53], [-0.95, 6.58, 41.49], [-3.92, 0.68, 40.5], [0.69, 6.2, 40.45], [-11.32, 0.7, 40.21], [-1.94, 2.46, 40.19], [-0.44, 2.28, 39.25], [-2.58, 4.25, 39.24], [-0.68, 0.72, 38.21], [-1.03, 3.7, 38.26], [-8.41, 0.68, 56.35], [-6.13, 5.0, 56.36], [-4.62, 4.38, 55.4], [-6.69, 6.42, 55.37], [-9.95, 0.61, 54.43], [-5.22, 6.2, 54.41], [-5.25, 0.64, 54.08], [-3.16, 4.88, 54.1], [-6.22, 2.07, 53.11], [-3.85, 6.41, 53.08], [-6.84, 0.58, 52.17], [-2.25, 6.09, 52.14], [-4.92, 5.5, 51.73], [-7.52, 7.31, 51.75], [-5.83, 7.01, 50.81], [-5.61, 3.95, 50.78], [-6.5, 5.49, 49.85], [-3.95, 3.65, 49.83], [-1.95, 5.52, 49.41], [-6.51, 0.02, 49.44], [-2.84, 7.06, 48.48], [-7.31, 1.55, 48.46], [-3.51, 5.53, 47.53], [-5.65, 1.26, 47.5], [-8.34, 0.68, 47.09], [-6.2, 4.95, 47.11], [-4.54, 4.66, 46.15], [-7.0, 6.48, 46.13], [-5.21, 3.14, 45.2], [-5.34, 6.19, 45.17], [-5.35, 0.73, 44.76], [-3.21, 5.0, 44.78], [-6.24, 2.27, 43.83], [-4.01, 6.53, 43.81], [-6.94, 0.71, 42.88], [-2.32, 6.23, 42.84], [-5.0, 5.62, 42.44], [-9.6, 0.12, 42.46], [-5.99, 7.13, 41.54], [-5.64, 4.14, 41.52], [-6.58, 5.57, 40.53], [-4.0, 3.75, 40.51], [-1.93, 5.6, 40.16], [-6.61, 0.03, 40.23], [-3.16, 7.11, 39.24], [-7.25, 1.83, 39.21], [-3.55, 5.47, 38.28], [-5.77, 1.16, 38.2]], "relaxed_positions_A": [[-6.02, 6.98, 7.64], [-8.04, 2.1, 8.49], [-8.03, 5.91, 9.08], [-6.04, 1.3, 10.46], [-6.03, 3.81, 11.56], [-8.04, 0.3, 12.21], [-8.04, 2.82, 13.31], [-8.04, 5.44, 14.77], [-6.03, 1.92, 15.24], [-6.03, 4.35, 16.27], [-8.04, 0.54, 17.52], [-8.04, 2.98, 18.55], [-8.04, 6.78, 19.02], [-6.03, 2.07, 20.48], [-6.03, 4.61, 21.56], [-8.04, 1.1, 22.21], [-8.04, 3.63, 23.3], [-8.04, 6.25, 24.76], [-6.03, 2.73, 25.23], [-6.03, 5.16, 26.26], [-8.04, 1.35, 27.51], [-8.04, 3.79, 28.54], [-6.03, 0.26, 29.01], [-6.03, 2.88, 30.47], [-6.08, 5.4, 31.6], [-8.03, 1.87, 32.19], [-8.02, 4.34, 33.34], [-8.07, 7.03, 34.75], [-6.0, 3.57, 35.31], [-5.98, 6.03, 36.16], [-2.0, 6.98, 7.64], [-4.02, 2.1, 8.49], [-4.01, 5.91, 9.08], [-2.01, 1.3, 10.46], [-2.01, 3.81, 11.56], [-4.02, 0.3, 12.21], [-4.02, 2.82, 13.31], [-4.02, 5.44, 14.77], [-2.01, 1.92, 15.24], [-2.01, 4.35, 16.27], [-4.02, 0.54, 17.52], [-4.02, 2.98, 18.55], [-4.02, 6.78, 19.02], [-2.01, 2.07, 20.48], [-2.01, 4.61, 21.56], [-4.02, 1.1, 22.21], [-4.02, 3.63, 23.3], [-4.02, 6.25, 24.76], [-2.01, 2.73, 25.23], [-2.01, 5.16, 26.26], [-4.02, 1.35, 27.51], [-4.02, 3.79, 28.54], [-2.01, 0.26, 29.01], [-2.01, 2.88, 30.47], [-2.03, 5.4, 31.57], [-4.01, 1.89, 32.2], [-4.0, 4.37, 33.35], [-4.02, 7.09, 34.62], [-2.03, 3.61, 35.24], [-1.93, 6.11, 36.01], [-10.04, 6.98, 7.64], [0.0, 2.1, 8.49], [0.01, 5.91, 9.08], [-10.06, 1.3, 10.46], [-10.05, 3.81, 11.56], [-0.0, 0.3, 12.21], [0.0, 2.82, 13.31], [0.0, 5.44, 14.77], [-10.05, 1.92, 15.24], [-10.05, 4.35, 16.27], [0.0, 0.54, 17.52], [0.0, 2.98, 18.55], [0.0, 6.78, 19.02], [-10.05, 2.07, 20.48], [-10.05, 4.61, 21.56], [0.0, 1.1, 22.21], [0.0, 3.63, 23.3], [0.0, 6.25, 24.76], [-10.05, 2.73, 25.23], [-10.05, 5.16, 26.26], [0.0, 1.35, 27.51], [0.0, 3.79, 28.54], [-10.05, 0.26, 29.01], [-10.05, 2.88, 30.47], [-10.04, 5.38, 31.59], [0.01, 1.87, 32.15], [0.02, 4.35, 33.27], [0.03, 7.07, 34.47], [-10.11, 3.48, 35.24], [-10.16, 5.93, 36.06], [0.99, 5.53, 56.35], [-10.8, 2.53, 56.36], [-9.29, 1.91, 55.4], [0.7, 3.95, 55.37], [-0.55, 5.47, 54.43], [-9.89, 3.73, 54.41], [-7.91, 5.49, 54.08], [-7.84, 2.41, 54.1], [-8.88, 6.93, 53.11], [-8.52, 3.94, 53.08], [-9.5, 5.44, 52.17], [-6.92, 3.62, 52.14], [-9.6, 3.03, 51.73], [-0.12, 4.84, 51.76], [-10.5, 4.54, 50.81], [-10.28, 1.48, 50.78], [-11.18, 3.02, 49.85], [-8.62, 1.18, 49.83], [-6.62, 3.05, 49.41], [-9.18, 4.88, 49.44], [-7.51, 4.59, 48.48], [-9.97, 6.41, 48.46], [-8.19, 3.06, 47.53], [-8.31, 6.12, 47.5], [1.06, 5.54, 47.09], [-10.88, 2.48, 47.11], [-9.21, 2.19, 46.15], [0.39, 4.01, 46.13], [-9.89, 0.67, 45.2], [-10.01, 3.72, 45.17], [-8.01, 5.58, 44.76], [-7.89, 2.53, 44.78], [-8.91, 7.13, 43.83], [-8.69, 4.06, 43.81], [-9.59, 5.59, 42.86], [-7.01, 3.77, 42.85], [-9.69, 3.18, 42.43], [-0.2, 4.99, 42.45], [-10.66, 4.7, 41.51], [-10.34, 1.68, 41.49], [0.83, 3.13, 40.49], [-8.71, 1.29, 40.46], [-6.61, 3.13, 40.2], [-9.28, 4.92, 40.19], [-7.79, 4.7, 39.25], [-9.93, 6.73, 39.16], [-8.12, 3.13, 38.25], [-8.32, 6.16, 38.3], [-3.7, 3.09, 56.35], [-3.43, 0.09, 56.36], [0.1, 6.8, 55.4], [-3.99, 1.5, 55.37], [-5.24, 3.02, 54.43], [-2.52, 1.28, 54.41], [-0.54, 3.05, 54.08], [1.55, 7.3, 54.1], [-1.51, 4.48, 53.11], [-1.15, 1.5, 53.08], [-2.13, 3.0, 52.17], [-11.61, 1.18, 52.14], [-2.22, 0.59, 51.73], [-4.81, 2.4, 51.76], [-3.13, 2.1, 50.81], [-0.9, 6.36, 50.78], [-3.8, 0.57, 49.85], [0.76, 6.07, 49.83], [-11.31, 0.61, 49.41], [-1.8, 2.44, 49.44], [-0.14, 2.15, 48.48], [-2.6, 3.96, 48.46], [-0.81, 0.62, 47.53], [-0.94, 3.67, 47.5], [-3.63, 3.1, 47.09], [-3.5, 0.04, 47.11], [0.17, 7.08, 46.15], [-4.3, 1.57, 46.13], [-0.5, 5.55, 45.2], [-2.64, 1.28, 45.17], [-0.64, 3.14, 44.76], [-0.51, 0.09, 44.78], [-1.53, 4.68, 43.83], [-1.31, 1.62, 43.81], [-2.22, 3.13, 42.88], [0.37, 1.33, 42.86], [-2.32, 0.72, 42.43], [-4.89, 2.53, 42.48], [-3.29, 2.22, 41.52], [-0.95, 6.57, 41.48], [-3.88, 0.68, 40.48], [0.68, 6.18, 40.44], [-11.34, 0.68, 40.23], [-1.91, 2.47, 40.21], [-0.43, 2.3, 39.23], [-2.59, 4.25, 39.23], [-0.7, 0.74, 38.22], [-1.04, 3.72, 38.28], [-8.39, 0.65, 56.35], [-6.11, 4.98, 56.36], [-4.6, 4.35, 55.4], [-6.67, 6.39, 55.37], [-9.93, 0.58, 54.43], [-5.2, 6.17, 54.41], [-5.23, 0.61, 54.08], [-3.14, 4.85, 54.1], [-6.2, 2.04, 53.11], [-3.83, 6.39, 53.08], [-6.82, 0.55, 52.17], [-2.23, 6.06, 52.14], [-4.9, 5.47, 51.73], [-7.5, 7.28, 51.76], [-5.81, 6.98, 50.81], [-5.59, 3.92, 50.78], [-6.48, 5.46, 49.85], [-3.93, 3.63, 49.83], [-1.93, 5.49, 49.41], [-6.49, -0.01, 49.44], [-2.82, 7.03, 48.48], [-7.29, 1.52, 48.46], [-3.49, 5.51, 47.53], [-5.63, 1.23, 47.5], [-8.32, 0.65, 47.09], [-6.19, 4.92, 47.11], [-4.52, 4.64, 46.15], [-6.98, 6.45, 46.13], [-5.19, 3.11, 45.2], [-5.32, 6.16, 45.17], [-5.33, 0.7, 44.76], [-3.19, 4.97, 44.78], [-6.22, 2.24, 43.83], [-3.99, 6.5, 43.81], [-6.92, 0.7, 42.89], [-2.31, 6.21, 42.85], [-5.0, 5.61, 42.45], [-9.58, 0.12, 42.47], [-5.97, 7.13, 41.53], [-5.64, 4.12, 41.5], [-6.55, 5.56, 40.52], [-4.01, 3.73, 40.5], [-1.96, 5.58, 40.19], [-6.58, 0.05, 40.26], [-3.16, 7.12, 39.23], [-7.27, 1.83, 39.19], [-3.55, 5.5, 38.31], [-5.8, 1.16, 38.21]], "largest_force_eV_per_A": 0.019}, "notes_on_the_results": {"warnings": ["The slab of TiO₂ carries a field, by which its levels are put 0.14 eV lower at the interface than in its middle. The values are less sure for that.", "In r²SCAN's narrower gaps the two crystals' bands overlap, so charge that passes between them may make the offsets too small."]}, "run_times": ["structure search with the learned potential PET-MAD and D3 (234 atoms): 466 s on 16 vCPUs (Intel Xeon).", "r²SCAN+rVV10 potentials and edges of a bulk crystal in our DFT code, 2 runs (6 to 10 atoms): 6 to 7 s each on 16 vCPUs (AMD EPYC, Intel Xeon).", "HSE06 band edges of a bulk crystal in our DFT code, 2 runs (6 to 10 atoms): 8 to 19 s each on 16 vCPUs (AMD EPYC).", "r²SCAN+rVV10 relaxation of a slab in our DFT code, 3 runs (90 to 234 atoms): 74 to 801 s each on 16 vCPUs (AMD EPYC).", "r²SCAN+rVV10 single point of a slab in our DFT code, 3 runs (90 to 234 atoms): 62 to 917 s each on 16 vCPUs (AMD EPYC, Intel Xeon)."]}